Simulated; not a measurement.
{"formula": "Y2AuSn2", "space_group": "C2/m", "property": "magnetic ground state among collinear orders", "method": {"name": "r²SCAN", "program": "dft", "known_error": "On metals with no moment on V to Ni or in an f shell in our tests, it told rightly whether a magnet has a net moment or is an antiferromagnet in 4 of 7, gave moments to 7 of 18 that have no magnetic order, and made weak magnets' moments several times too large. Its competing phases and elements may have used any of our builds. Put on one zero, their energies agreed within 0.13 meV per atom in nine of ten, but about one magnetic run in fifty ended in another state."}, "notes": ["The moments are spins alone, and a site's is that within a sphere whose radius is about 0.4 of its atom's shortest bond.", "A label such as Y1 counts that element's sites, in the structure's order.", "The values with spin–orbit coupling rest on a further run, with no atom moved and the spins started along c. All the others leave it out."], "caution": "Some of these results are doubtful; see the notes after them.", "structure": {"cell": {"a": 11.235, "b": 4.498, "c": 10.992, "beta": 115.98}, "sites": [["Y", "4i", -0.0025, 0, 0.3234], ["Y", "4i", 0.1812, 0, 0.1116], ["Au", "4i", 0.294, 0, 0.6721], ["Sn", "4i", 0.352, 0, 0.4393], ["Sn", "4i", 0.4556, 0, 0.1092]], "relaxed_in": "r²SCAN", "starting_structure": "a guess, made by putting other elements into a known structure and scaling its cell"}, "values": {"magnetic_order": "ferromagnetic", "kind_of_order_is_decided_in_this_method": false, "net_moment_μB_per_formula_unit": 0.28, "magnetisation_T": 0.027, "site_moments_μB": {"Y1": 0.04, "Y2": 0.06}, "spin_polarisation_at_fermi_level_percent": -20, "with_spin_orbit": {"net_spin_moment_μB_per_formula_unit": 0.33}, "without_it_on_the_same_k_points": {"net_spin_moment_μB_per_formula_unit": 0.34}, "list_of_orders": [{"order": "parallel spins", "energy_meV_per_magnetic_atom": 0}, {"order": "no moments", "energy_meV_per_magnetic_atom": 2.5}]}, "ground_state": {"method": "r²SCAN", "program": "dft", "energy_above_hull_meV_per_atom": 98}, "notes_on_the_results": {"notes": ["By their coarse meshes of k-points, the list's energies can be several meV off.", "The polarisation is averaged over about 0.1 eV, and is negative since it favours the minority spin.", "The magnetic order is undecided, since the lowest states are too close to rank with confidence. The values are for one of them. DFT often gives a metal weak moments that the real one lacks, so this one's may not be real.", "This is the lowest state found from seven collinear starts. The list's distances and energies, per Y, are from rougher runs with fewer k-points, on the structure relaxed from parallel spins. With the two compared states relaxed and with the full k-points, the best other state lies 1.1 meV per Y higher."]}}